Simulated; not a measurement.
{"series": "Wet etching by H₂F₃⁻, with 3 further water molecules: Si–OSiH₃, with OH or F on the centre", "what_changes": "the number of F groups on the centre", "about": "These values are gathered from the members' own records, and the series may have further members that aren't given here. A pair of members is compared in the methods that have both. The methods disagree on it if two put it in opposite orders, each by more than any stated margin, and it's otherwise too close to tell if one is within that margin. Signs are counted likewise. A percentage is null where the mean size is within the margin. Agreement between methods doesn't show that they're right.", "quantities": [{"quantity": "the free-energy barrier at 25 °C, in kJ/mol, as the largest rise from the separate reactants, their complex or an intermediate", "methods_and_checks": ["Each cluster is a free molecule, whose name gives the bond that breaks after a dash, or as atoms 1 and 2 of its SMILES, and one step's rate isn't a film's etch rate. The functionals' values are def2-TZVPD single points by PySCF 2.15.1, in SMD water unless another continuum is named, on B3LYP-D4's structures, which a learned potential proposed, and with B3LYP-D4's vibrations. Any CCSD(T) is Psi4 1.11's DLPNO, with MP2's correction to the basis limit and ωB97M-V's solvation. The separate reactants are the cluster alone, and the etchant with its waters, each at 1 mol/L but for water, which is pure. Every method's barrier is along the path whose top is the lowest found by ωB97M-V, though it may start from a minimum beside that path, and every method's highest free energy is on that same path, which needn't be the lowest by the other methods. These calculations missed their check against measurements. ωB97M-V's barriers are 13 kJ/mol (17%) off on average for molecules in water, and order 49 of 53 clearly different pairs rightly, but its differences are about as far off as the measured ones are large. Against films' etch rates it's 27 kJ/mol (30%) off for Si, Ge and their compounds, and 44 (54%) too low for metals' oxides. It orders only 24 of 35 clear pairs of films rightly, and wrongly makes nitride faster than silica in dilute HF, and Ge slower than Si in H₂O₂."], "members": [{"member": "Si(OH)₃–OSiH₃", "note": "Associative.", "ωB97M-V": 45.7, "PBE0-D3(BJ)": 54.1, "LC-ωPBE-D3(BJ)": 55.8, "ωB97M-V in C-PCM": 48.2}, {"member": "Si(OH)₂F–OSiH₃", "note": "Associative.", "ωB97M-V": 31.8, "PBE0-D3(BJ)": 36.5, "r²SCAN-D4": 28.8, "LC-ωPBE-D3(BJ)": 41.1, "ωB97M-V in C-PCM": 41.3}, {"member": "Si(OH)F₂–OSiH₃", "note": "Associative.", "ωB97M-V": 27.3, "PBE0-D3(BJ)": 29.5, "r²SCAN-D4": 27.7, "LC-ωPBE-D3(BJ)": 32.1, "ωB97M-V in C-PCM": 31.7}, {"member": "SiF₃–OSiH₃", "note": "Associative.", "ωB97M-V": 25.0, "PBE0-D3(BJ)": 34.3, "r²SCAN-D4": 26.8, "LC-ωPBE-D3(BJ)": 33.7, "ωB97M-V in C-PCM": 34.3}]}, {"quantity": "the path's highest free energy above the separate reactants at 25 °C, in kJ/mol", "methods_and_checks": ["Each cluster is a free molecule, whose name gives the bond that breaks after a dash, or as atoms 1 and 2 of its SMILES, and one step's rate isn't a film's etch rate. The functionals' values are def2-TZVPD single points by PySCF 2.15.1, in SMD water unless another continuum is named, on B3LYP-D4's structures, which a learned potential proposed, and with B3LYP-D4's vibrations. Any CCSD(T) is Psi4 1.11's DLPNO, with MP2's correction to the basis limit and ωB97M-V's solvation. The separate reactants are the cluster alone, and the etchant with its waters, each at 1 mol/L but for water, which is pure. Every method's barrier is along the path whose top is the lowest found by ωB97M-V, though it may start from a minimum beside that path, and every method's highest free energy is on that same path, which needn't be the lowest by the other methods. These calculations missed their check against measurements. ωB97M-V's barriers are 13 kJ/mol (17%) off on average for molecules in water, and order 49 of 53 clearly different pairs rightly, but its differences are about as far off as the measured ones are large. Against films' etch rates it's 27 kJ/mol (30%) off for Si, Ge and their compounds, and 44 (54%) too low for metals' oxides. It orders only 24 of 35 clear pairs of films rightly, and wrongly makes nitride faster than silica in dilute HF, and Ge slower than Si in H₂O₂."], "members": [{"member": "Si(OH)₃–OSiH₃", "ωB97M-V": 45.7, "PBE0-D3(BJ)": 54.1, "LC-ωPBE-D3(BJ)": 55.8, "ωB97M-V in C-PCM": 48.2}, {"member": "Si(OH)₂F–OSiH₃", "ωB97M-V": 31.8, "PBE0-D3(BJ)": 36.5, "r²SCAN-D4": 23.6, "LC-ωPBE-D3(BJ)": 41.1, "ωB97M-V in C-PCM": 41.3}, {"member": "Si(OH)F₂–OSiH₃", "ωB97M-V": 24.9, "PBE0-D3(BJ)": 29.5, "r²SCAN-D4": 15.6, "LC-ωPBE-D3(BJ)": 32.1, "ωB97M-V in C-PCM": 31.7}, {"member": "SiF₃–OSiH₃", "ωB97M-V": 21.8, "PBE0-D3(BJ)": 33.6, "r²SCAN-D4": 20.8, "LC-ωPBE-D3(BJ)": 33.7, "ωB97M-V in C-PCM": 34.3}]}]}